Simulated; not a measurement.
{"series": "Wet etching by HF₂⁻, with no further water molecules: Si–NHSiH₃, with OH or F on the centre", "what_changes": "the number of F groups on the centre", "about": "These values are gathered from the members' own records, and the series may have further members that aren't given here. A pair of members is compared in the methods that have both. The methods disagree on it if two put it in opposite orders, each by more than any stated margin, and it's otherwise too close to tell if one is within that margin. Signs are counted likewise. A percentage is null where the mean size is within the margin. Agreement between methods doesn't show that they're right.", "quantities": [{"quantity": "the free-energy barrier at 25 °C, in kJ/mol, as the largest rise from the separate reactants, their complex or an intermediate", "methods_and_checks": ["Each cluster is a free molecule, whose name gives the bond that breaks after a dash, or as atoms 1 and 2 of its SMILES, and one step's rate isn't a film's etch rate. The functionals' values are def2-TZVPD single points by PySCF 2.15.1, in SMD water unless another continuum is named, on B3LYP-D4's structures, which a learned potential proposed, and with B3LYP-D4's vibrations. Any CCSD(T) is Psi4 1.11's DLPNO, with MP2's correction to the basis limit and ωB97M-V's solvation. The separate reactants are the cluster alone, and the etchant with its waters, each at 1 mol/L but for water, which is pure. Every method's barrier is along the path whose top is the lowest found by ωB97M-V, though it may start from a minimum beside that path, and every method's highest free energy is on that same path, which needn't be the lowest by the other methods. These calculations missed their check against measurements. ωB97M-V's barriers are 13 kJ/mol (17%) off on average for molecules in water, and order 49 of 53 clearly different pairs rightly, but its differences are about as far off as the measured ones are large. Against films' etch rates it's 27 kJ/mol (30%) off for Si, Ge and their compounds, and 44 (54%) too low for metals' oxides. It orders only 24 of 35 clear pairs of films rightly, and wrongly makes nitride faster than silica in dilute HF, and Ge slower than Si in H₂O₂.", "The continuum alone hydrates a small ion too weakly, so with few waters the separate reactants lie too high, by tens of kJ/mol where there are none, and the levels above them are too low. The barrier can still be much higher, with so little water to carry a proton or hydrate the group that leaves."], "members": [{"member": "Si(OH)₃–NHSiH₃", "note": "Associative.", "ωB97M-V": 41.3, "PBE0-D3(BJ)": 47.2, "r²SCAN-D4": 41.3, "LC-ωPBE-D3(BJ)": 42.2, "CCSD(T)": 42.2, "ωB97M-V in C-PCM": 48.6}, {"member": "SiF₃–NHSiH₃", "note": "Associative.", "ωB97M-V": 39.3, "PBE0-D3(BJ)": 38.4, "r²SCAN-D4": 32.7, "LC-ωPBE-D3(BJ)": 37.7, "CCSD(T)": 45.7, "ωB97M-V in C-PCM": 42.4}], "agreement": {"margin": 4.0, "all methods": {"on_each_member's_sign": {"agree": 2, "disagree": 0}, "on_each_pair's_order": {"agree": 0, "disagree": 0, "too_close_to_tell": 1}}, "PBE0-D3(BJ) against ωB97M-V": {"on_each_member's_sign": {"agree": 2, "disagree": 0}, "on_each_pair's_order": {"agree": 0, "disagree": 0, "too_close_to_tell": 1}, "mean_difference": 2.5, "mean_absolute_difference_as_percent_of_the_mean_size": 8.4, "mean_absolute_difference_in_changes_between_members_as_percent_of_their_mean_size": null}, "r²SCAN-D4 against ωB97M-V": {"on_each_member's_sign": {"agree": 2, "disagree": 0}, "on_each_pair's_order": {"agree": 0, "disagree": 0, "too_close_to_tell": 1}, "mean_difference": -3.3, "mean_absolute_difference_as_percent_of_the_mean_size": 8.2, "mean_absolute_difference_in_changes_between_members_as_percent_of_their_mean_size": null}, "LC-ωPBE-D3(BJ) against ωB97M-V": {"on_each_member's_sign": {"agree": 2, "disagree": 0}, "on_each_pair's_order": {"agree": 0, "disagree": 0, "too_close_to_tell": 1}, "mean_difference": -0.35, "mean_absolute_difference_as_percent_of_the_mean_size": 3.1, "mean_absolute_difference_in_changes_between_members_as_percent_of_their_mean_size": null}, "CCSD(T) against ωB97M-V": {"on_each_member's_sign": {"agree": 2, "disagree": 0}, "on_each_pair's_order": {"agree": 0, "disagree": 0, "too_close_to_tell": 1}, "mean_difference": 3.65, "mean_absolute_difference_as_percent_of_the_mean_size": 9.1, "mean_absolute_difference_in_changes_between_members_as_percent_of_their_mean_size": null}, "ωB97M-V in C-PCM against ωB97M-V": {"on_each_member's_sign": {"agree": 2, "disagree": 0}, "on_each_pair's_order": {"agree": 0, "disagree": 0, "too_close_to_tell": 1}, "mean_difference": 5.2, "mean_absolute_difference_as_percent_of_the_mean_size": 12.9, "mean_absolute_difference_in_changes_between_members_as_percent_of_their_mean_size": null}}}, {"quantity": "the path's highest free energy above the separate reactants at 25 °C, in kJ/mol", "methods_and_checks": ["Each cluster is a free molecule, whose name gives the bond that breaks after a dash, or as atoms 1 and 2 of its SMILES, and one step's rate isn't a film's etch rate. The functionals' values are def2-TZVPD single points by PySCF 2.15.1, in SMD water unless another continuum is named, on B3LYP-D4's structures, which a learned potential proposed, and with B3LYP-D4's vibrations. Any CCSD(T) is Psi4 1.11's DLPNO, with MP2's correction to the basis limit and ωB97M-V's solvation. The separate reactants are the cluster alone, and the etchant with its waters, each at 1 mol/L but for water, which is pure. Every method's barrier is along the path whose top is the lowest found by ωB97M-V, though it may start from a minimum beside that path, and every method's highest free energy is on that same path, which needn't be the lowest by the other methods. These calculations missed their check against measurements. ωB97M-V's barriers are 13 kJ/mol (17%) off on average for molecules in water, and order 49 of 53 clearly different pairs rightly, but its differences are about as far off as the measured ones are large. Against films' etch rates it's 27 kJ/mol (30%) off for Si, Ge and their compounds, and 44 (54%) too low for metals' oxides. It orders only 24 of 35 clear pairs of films rightly, and wrongly makes nitride faster than silica in dilute HF, and Ge slower than Si in H₂O₂.", "The continuum alone hydrates a small ion too weakly, so with few waters the separate reactants lie too high, by tens of kJ/mol where there are none, and the levels above them are too low. The barrier can still be much higher, with so little water to carry a proton or hydrate the group that leaves."], "members": [{"member": "Si(OH)₃–NHSiH₃", "ωB97M-V": 36.2, "PBE0-D3(BJ)": 41.0, "r²SCAN-D4": 28.9, "LC-ωPBE-D3(BJ)": 42.2, "CCSD(T)": 37.9, "ωB97M-V in C-PCM": 44.2}, {"member": "SiF₃–NHSiH₃", "ωB97M-V": 14.9, "PBE0-D3(BJ)": 17.0, "r²SCAN-D4": 11.7, "LC-ωPBE-D3(BJ)": 20.0, "CCSD(T)": 16.0, "ωB97M-V in C-PCM": 15.6}], "agreement": {"margin": 4.0, "all methods": {"on_each_member's_sign": {"agree": 2, "disagree": 0}, "on_each_pair's_order": {"agree": 1, "disagree": 0}}, "PBE0-D3(BJ) against ωB97M-V": {"on_each_member's_sign": {"agree": 2, "disagree": 0}, "on_each_pair's_order": {"agree": 1, "disagree": 0}, "mean_difference": 3.45, "mean_absolute_difference_as_percent_of_the_mean_size": 13.5, "mean_absolute_difference_in_changes_between_members_as_percent_of_their_mean_size": 12.7}, "r²SCAN-D4 against ωB97M-V": {"on_each_member's_sign": {"agree": 2, "disagree": 0}, "on_each_pair's_order": {"agree": 1, "disagree": 0}, "mean_difference": -5.25, "mean_absolute_difference_as_percent_of_the_mean_size": 20.5, "mean_absolute_difference_in_changes_between_members_as_percent_of_their_mean_size": 19.2}, "LC-ωPBE-D3(BJ) against ωB97M-V": {"on_each_member's_sign": {"agree": 2, "disagree": 0}, "on_each_pair's_order": {"agree": 1, "disagree": 0}, "mean_difference": 5.55, "mean_absolute_difference_as_percent_of_the_mean_size": 21.7, "mean_absolute_difference_in_changes_between_members_as_percent_of_their_mean_size": 4.2}, "CCSD(T) against ωB97M-V": {"on_each_member's_sign": {"agree": 2, "disagree": 0}, "on_each_pair's_order": {"agree": 1, "disagree": 0}, "mean_difference": 1.4, "mean_absolute_difference_as_percent_of_the_mean_size": 5.5, "mean_absolute_difference_in_changes_between_members_as_percent_of_their_mean_size": 2.8}, "ωB97M-V in C-PCM against ωB97M-V": {"on_each_member's_sign": {"agree": 2, "disagree": 0}, "on_each_pair's_order": {"agree": 1, "disagree": 0}, "mean_difference": 4.35, "mean_absolute_difference_as_percent_of_the_mean_size": 17.0, "mean_absolute_difference_in_changes_between_members_as_percent_of_their_mean_size": 34.3}}}]}